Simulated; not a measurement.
{"material": "Cmcm ZrSi(001) on Pnma Ca₂Si(001)", "family": "metals on semiconductors and insulators", "design": {"substrate": "Ca2Si", "film": "ZrSi", "fit": 1}, "method": "One abrupt interface between two stoichiometric slabs in vacuum, at 0 K, with the film strained to the substrate. Indices are on the axes of each space group's standard setting. Each crystal was relaxed beforehand in r²SCAN+rVV10 in VASP. The learned potential PET-MAD ranked its faces and endings, and with D3 chose the arrangement, and but for magnetic metals and some other magnets set the film's thinning and inner displacements and each slab's far face, which DFT holds as they are. r²SCAN+rVV10 in our DFT code (PAW, 480 eV, dipole correction) relaxed up to 6 Å on each side of the interface, and the same atoms of each slab alone, for up to three pairs of endings. The values are those of the pair with the highest work of separation less the cost of its two cuts, which is the potential's less what the bare slabs gain in DFT. Band edges are those of the unstrained bulk crystals in HSE06, plus any spin–orbit shift from r²SCAN in VASP, lined up by the atoms' potentials in each slab's middle, and followed to the interface along any field there.", "check_against_measurements": {"summary": "The barriers were compared with published measurements on 249 pairs, whatever face was measured and with a pair's two barriers related by its measured gap, and were 0.45 eV off for electrons and 0.53 for holes (root mean square), with the largest misses on wide gaps. Their differences between two substrates under one metal beat predicting none, though for electrons only narrowly without the gaps of over 5 eV, but those between two metals on one substrate didn't: they were 0.44 eV off against 0.38, though 70% of those measured at 0.2 eV or more had the right sign. The works were compared with those of 62 pairs, mostly from liquid drops on ceramics or glass and then raised by 28% (the median by which the solid metals' calculated surface energies exceed their liquids' measured surface tensions), and were 0.76 J/m² too high on average, most of all on nitrides, SiC and diamond, and their differences were worse than predicting none (1.04 against 0.54 J/m²). The dipole is unchecked. Where two metals' barriers were calculated to differ by 0.65 eV or more, the measured difference was typically a third of that, so a ranking of metals is the calculation's, and may not hold in real contacts. The 25 electron barriers that were calculated at 0.6 eV or less, with 1.5 eV or more for holes, were 0.5 eV too low on average. About a fifth of the library was added after this comparison: most of its magnets, ordered alloys and semimetals, every crystal of over 24 atoms, and those with Pr, Nd or a noble gas. Eleven electron barriers with those metals, seven of them Cr's, were then 0.77 eV off, or 0.43 without Cr on BN, which was 2.2 eV too low. Three more were stopped unfinished.", "properties": {"electron barrier": {"bar": "missed, with an error in a change of substrate of 0.63 eV, against a bar of 0.40 and 1.31 for predicting no change", "least_change_taken_as_resolved": "0.65 eV"}, "hole barrier": {"bar": "missed, with an error in a change of substrate of 0.80 eV, against a bar of 0.40 and 1.71 for predicting no change", "least_change_taken_as_resolved": "0.8 eV"}}, "failed": {"a barrier's change between two metals on one substrate": "an error of 0.44 eV, against a bar of 0.40 and 0.38 for predicting no change", "work of separation": "an error in a change of 1.04 J/m², against a bar of 0.45 and 0.54 for predicting no change"}}, "known_limit": "Against measurements of liquid metals on crystals with a gap, this method's works of separation did worse than predicting no change. They are those of ideal, clean faces, and can be many times the measured ones, above all on diamond, SiC and nitrides.", "warnings": ["Nothing tests how far the two crystals would react in time, or whether this interface could be grown. Other faces, endings or oxygen contents can give very different values."], "caution": "Some of these results are doubtful; see the notes after them.", "substrate": {"formula": "Ca2Si", "space_group": "Pnma", "lattice_lengths_A": [7.59, 4.809, 8.998], "face": "(001)", "cells_in_the_ending": 1, "outer_planes_before_relaxing": "Ca, CaSi at 0.8 Å, CaSi at 2.4 Å", "on_the_relaxed_bare_face": "each element's outermost atom lies at a depth of 0.0 Å for Ca and 0.6 Å for Si", "hse06_gap_eV": 0.68, "r2scan_rvv10_gap_without_spin_orbit_coupling_eV": 0.5, "spin_orbit_coupling_included": false, "bare_ionisation_energy_eV": 2.78, "bare_electron_affinity_eV": 2.1}, "film": {"formula": "ZrSi", "space_group": "Cmcm", "lattice_lengths_A": [3.763, 9.933, 3.751], "face": "(001)", "cells_in_the_ending": 1, "outer_planes_before_relaxing": "ZrSi, ZrSi at 1.9 Å", "on_the_relaxed_bare_face": "each element's outermost atom lies at a depth of 0.0 Å for Si and 0.2 Å for Zr", "note": "The lattice lengths are the unstrained crystal's, and the bare levels the strained film's.", "bare_work_function_eV": 3.61}, "fit": "4 cells of ZrSi(001) on 2 of Ca₂Si(001), with [100] along [100], in 73.0 Å² and 116 atoms; the film is strained by +0.9% and −3.2% in the plane and +0.4% along its normal", "values": {"electron_barrier_eV": 0.43, "hole_barrier_eV": 0.24, "work_of_separation_J_per_m2": 1.44, "shortest_distance_across_A": 2.4, "interface_dipole_eV": 1.08}, "standard_errors": {}, "definitions": {"electron_barrier_eV": "The substrate's conduction edge less the Fermi level.", "hole_barrier_eV": "The Fermi level less the substrate's valence edge.", "work_of_separation_J_per_m2": "The energy to part the interface into two relaxed slabs, with the film still strained.", "shortest_distance_across_A": "The shortest distance between an atom of the substrate and one of the film.", "interface_dipole_eV": "How far joining raises the film's levels against the substrate's, from where a common vacuum level puts them."}, "search": ["the learned potential PET-MAD, with D3's dispersion, relaxed 32 placings, and has a work of separation of 1.68 J/m² for this one", "Ca₂Si ends, before relaxing and in one cell of its face, in Ca, CaSi at 0.8 Å, CaSi at 2.4 Å", "ZrSi ends, before relaxing and in one cell of its face, in ZrSi, ZrSi at 1.9 Å"], "other_endings": [], "bonding": "shortest distance across 2.40 Å (Si–Si, the film's atom first); contacts within 1.17 times their covalent radii and 0.7 Å of both atoms' shortest: Si–Si 2.7 per nm² at 2.40 Å, Si–Ca 8.2 per nm² at 2.79–3.32 Å, Zr–Si 5.5 per nm² at 2.79–3.04 Å, Zr–Ca 6.8 per nm² at 3.21–3.72 Å", "structure": {"cell_A": [[0.0, 7.59, 0.0], [-9.618, 0.0, 0.0], [0.0, 0.0, 48.0]], "symbols": "Ca Si Ca Ca Si Ca Ca Si Ca Ca Si Ca Ca Si Ca Ca Si Ca Ca Si Ca Ca Si Ca Ca Si Ca Ca Si Ca Ca Si Ca Ca Si Ca Ca Si Ca Ca Si Ca Ca Si Ca Ca Si Ca Ca Si Ca Ca Si Ca Ca Si Ca Ca Si Ca Zr Si Zr Si Zr Si Zr Si Zr Si Zr Si Zr Si Zr Si Zr Si Zr Si Zr Si Zr Si Zr Si Zr Si Zr Si Zr Si Zr Si Zr Si Zr Si Zr Si Zr Si Zr Si Zr Si Zr Si Zr Si Zr Si Zr Si Zr Si", "substrate_atoms": 60, "positions_from_the_learned_potential_A": [[-1.2, 3.54, 6.9], [-3.61, 1.94, 7.53], [-3.62, 6.58, 7.55], [-1.2, 1.07, 9.02], [-1.21, 5.68, 9.18], [-3.61, 3.68, 9.92], [-3.6, 7.48, 11.19], [-1.2, 1.92, 11.87], [-1.2, 4.97, 12.13], [-3.61, 2.62, 13.48], [-3.61, 5.67, 13.74], [-1.2, 0.15, 14.41], [-1.2, 3.94, 15.69], [-3.61, 1.87, 16.36], [-3.61, 6.42, 16.63], [-1.2, 1.17, 17.98], [-1.2, 5.72, 18.24], [-3.61, 3.65, 18.91], [-3.61, 7.44, 20.19], [-1.2, 1.92, 20.86], [-1.2, 4.97, 21.12], [-3.61, 2.62, 22.48], [-3.61, 5.67, 22.74], [-1.4, 0.15, 23.42], [-1.42, 3.97, 24.69], [-3.6, 1.62, 25.23], [-3.34, 6.6, 27.16], [-0.95, 1.42, 27.01], [-1.29, 4.49, 27.84], [-3.72, 2.87, 27.8], [-6.01, 3.54, 6.9], [-8.42, 1.94, 7.53], [-8.42, 6.58, 7.55], [-6.01, 1.07, 9.02], [-6.02, 5.68, 9.18], [-8.42, 3.68, 9.92], [-8.41, 7.48, 11.19], [-6.01, 1.92, 11.87], [-6.01, 4.97, 12.13], [-8.42, 2.62, 13.48], [-8.42, 5.67, 13.74], [-6.01, 0.15, 14.41], [-6.01, 3.94, 15.69], [-8.42, 1.87, 16.36], [-8.42, 6.42, 16.63], [-6.01, 1.17, 17.98], [-6.01, 5.72, 18.24], [-8.42, 3.65, 18.91], [-8.42, 7.44, 20.19], [-6.01, 1.92, 20.86], [-6.01, 4.97, 21.12], [-8.42, 2.62, 22.48], [-8.42, 5.67, 22.74], [-5.82, 0.14, 23.44], [-5.8, 4.05, 24.63], [-8.41, 1.97, 25.23], [-8.51, 6.55, 25.57], [-6.33, 1.21, 26.95], [-6.06, 6.04, 27.76], [-8.12, 4.03, 27.66], [-0.58, 6.33, 40.92], [-7.41, 6.33, 41.1], [-8.15, 4.44, 39.17], [-1.22, 4.44, 39.15], [-0.58, 6.33, 37.28], [-7.53, 6.34, 37.28], [-8.15, 4.44, 35.42], [-1.21, 4.43, 35.42], [-0.58, 6.35, 33.56], [-7.54, 6.32, 33.56], [-8.13, 4.4, 31.64], [-1.2, 4.5, 31.7], [-0.58, 6.34, 29.81], [-7.5, 6.32, 29.67], [-5.39, 4.43, 40.92], [-2.6, 4.44, 41.1], [-3.34, 2.54, 39.17], [-6.03, 2.54, 39.15], [-5.39, 4.43, 37.28], [-2.72, 4.44, 37.28], [-3.34, 2.55, 35.42], [-6.01, 2.53, 35.42], [-5.39, 4.42, 33.56], [-2.72, 4.45, 33.54], [-3.32, 2.55, 31.63], [-6.0, 2.5, 31.69], [-5.43, 4.45, 29.94], [-2.7, 4.57, 29.79], [-0.58, 2.54, 40.92], [-7.41, 2.54, 41.1], [-8.15, 0.64, 39.17], [-1.22, 0.64, 39.15], [-0.58, 2.54, 37.28], [-7.53, 2.54, 37.28], [-8.15, 0.65, 35.42], [-1.21, 0.64, 35.42], [-0.58, 2.54, 33.55], [-7.52, 2.53, 33.55], [-8.14, 0.6, 31.67], [-1.2, 0.65, 31.64], [-0.57, 2.64, 29.95], [-7.4, 2.38, 29.76], [-5.39, 0.64, 40.92], [-2.6, 0.64, 41.1], [-3.34, 6.33, 39.17], [-6.03, 6.33, 39.15], [-5.39, 0.64, 37.28], [-2.72, 0.65, 37.28], [-3.34, 6.34, 35.42], [-6.01, 6.33, 35.42], [-5.38, 0.63, 33.56], [-2.71, 0.67, 33.54], [-3.34, 6.4, 31.68], [-6.04, 6.3, 31.71], [-5.34, 0.52, 29.93], [-2.6, 0.7, 29.62]], "relaxed_positions_A": [[-1.2, 3.54, 6.9], [-3.61, 1.94, 7.53], [-3.62, 6.58, 7.55], [-1.2, 1.07, 9.02], [-1.21, 5.68, 9.18], [-3.61, 3.68, 9.92], [-3.6, 7.48, 11.19], [-1.2, 1.92, 11.87], [-1.2, 4.97, 12.13], [-3.61, 2.62, 13.48], [-3.61, 5.67, 13.74], [-1.2, 0.15, 14.41], [-1.2, 3.94, 15.69], [-3.61, 1.87, 16.36], [-3.61, 6.42, 16.63], [-1.2, 1.17, 17.98], [-1.2, 5.72, 18.24], [-3.61, 3.65, 18.91], [-3.61, 7.44, 20.19], [-1.2, 1.92, 20.86], [-1.2, 4.97, 21.12], [-3.61, 2.62, 22.48], [-3.61, 5.67, 22.74], [-1.42, 0.16, 23.42], [-1.43, 3.98, 24.71], [-3.57, 1.6, 25.24], [-3.32, 6.58, 27.25], [-0.86, 1.4, 27.05], [-1.28, 4.48, 27.9], [-3.68, 2.84, 27.82], [-6.01, 3.54, 6.9], [-8.42, 1.94, 7.53], [-8.42, 6.58, 7.55], [-6.01, 1.07, 9.02], [-6.02, 5.68, 9.18], [-8.42, 3.68, 9.92], [-8.41, 7.48, 11.19], [-6.01, 1.92, 11.87], [-6.01, 4.97, 12.13], [-8.42, 2.62, 13.48], [-8.42, 5.67, 13.74], [-6.01, 0.15, 14.41], [-6.01, 3.94, 15.69], [-8.42, 1.87, 16.36], [-8.42, 6.42, 16.63], [-6.01, 1.17, 17.98], [-6.01, 5.72, 18.24], [-8.42, 3.65, 18.91], [-8.42, 7.44, 20.19], [-6.01, 1.92, 20.86], [-6.01, 4.97, 21.12], [-8.42, 2.62, 22.48], [-8.42, 5.67, 22.74], [-5.81, 0.16, 23.42], [-5.79, 4.07, 24.64], [-8.35, 2.03, 25.26], [-8.44, 6.6, 25.53], [-6.25, 1.24, 26.92], [-6.08, 6.09, 27.82], [-8.1, 4.05, 27.67], [-0.6, 6.32, 41.01], [-7.42, 6.33, 41.18], [-8.17, 4.43, 39.26], [-1.23, 4.43, 39.24], [-0.6, 6.33, 37.36], [-7.55, 6.33, 37.36], [-8.16, 4.44, 35.5], [-1.22, 4.43, 35.5], [-0.6, 6.34, 33.63], [-7.54, 6.31, 33.62], [-8.15, 4.4, 31.7], [-1.22, 4.49, 31.75], [-0.6, 6.33, 29.9], [-7.52, 6.33, 29.72], [-5.41, 4.43, 41.01], [-2.61, 4.43, 41.18], [-3.36, 2.53, 39.26], [-6.04, 2.53, 39.24], [-5.4, 4.43, 37.36], [-2.74, 4.43, 37.36], [-3.35, 2.54, 35.5], [-6.03, 2.53, 35.5], [-5.41, 4.42, 33.64], [-2.73, 4.45, 33.61], [-3.33, 2.54, 31.71], [-6.01, 2.51, 31.73], [-5.44, 4.44, 29.97], [-2.72, 4.55, 29.82], [-0.6, 2.53, 41.01], [-7.42, 2.53, 41.18], [-8.17, 0.64, 39.26], [-1.23, 0.63, 39.24], [-0.6, 2.53, 37.36], [-7.55, 2.54, 37.36], [-8.16, 0.64, 35.5], [-1.22, 0.63, 35.5], [-0.6, 2.54, 33.62], [-7.54, 2.53, 33.61], [-8.15, 0.6, 31.74], [-1.21, 0.64, 31.7], [-0.59, 2.64, 30.0], [-7.47, 2.36, 29.8], [-5.41, 0.63, 41.01], [-2.61, 0.63, 41.18], [-3.36, 6.33, 39.26], [-6.04, 6.33, 39.24], [-5.4, 0.63, 37.36], [-2.74, 0.64, 37.36], [-3.35, 6.33, 35.5], [-6.03, 6.32, 35.5], [-5.41, 0.62, 33.62], [-2.73, 0.65, 33.61], [-3.35, 6.38, 31.71], [-6.05, 6.3, 31.74], [-5.36, 0.53, 29.96], [-2.63, 0.71, 29.68]], "largest_force_eV_per_A": 0.024}, "notes_on_the_results": {"warnings": ["The joined cell has rearranged, moving an atom of Ca in Ca₂Si by 1.7 Å, and another search could end elsewhere."]}, "run_times": ["structure search with the learned potential PET-MAD and D3 (116 atoms): 193 s on 16 vCPUs (AMD EPYC).", "r²SCAN+rVV10 potentials and edges of a bulk crystal in our DFT code (12 atoms): 7 s on 16 vCPUs (AMD EPYC).", "HSE06 band edges of a bulk crystal in our DFT code (12 atoms): 19 s on 16 vCPUs (Intel Xeon).", "r²SCAN+rVV10 relaxation of a slab in our DFT code, 3 runs (56 to 116 atoms): 22 to 143 s each on 16 vCPUs (AMD EPYC, Intel Xeon).", "r²SCAN+rVV10 single point of a slab in our DFT code, 3 runs (56 to 116 atoms): 22 to 236 s each on 16 vCPUs (AMD EPYC)."]}